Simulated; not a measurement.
{"series": "Wet etching by ClO⁻, as an oxidant, with 3 further water molecules: Ge–H, with H or SiH₃ on the centre", "what_changes": "the number of SiH₃ groups on the centre", "about": "These values are gathered from the members' own records, and the series may have further members that aren't given here. A pair of members is compared in the methods that have both. The methods disagree on it if two put it in opposite orders, each by more than any stated margin, and it's otherwise too close to tell if one is within that margin. Signs are counted likewise. A percentage is null where the mean size is within the margin. Agreement between methods doesn't show that they're right.", "quantities": [{"quantity": "the free-energy barrier at 25 °C, in kJ/mol, as the largest rise from the separate reactants, their complex or an intermediate", "methods_and_checks": ["Each cluster is a free molecule, whose name gives the bond that breaks after a dash, or as atoms 1 and 2 of its SMILES, and one step's rate isn't a film's etch rate. The functionals' values are def2-TZVPD single points by PySCF 2.15.1, in SMD water unless another continuum is named, on B3LYP-D4's structures, which a learned potential proposed, and with B3LYP-D4's vibrations. Any CCSD(T) is Psi4 1.11's DLPNO, with MP2's correction to the basis limit and ωB97M-V's solvation. The separate reactants are the cluster alone, and the etchant with its waters, each at 1 mol/L but for water, which is pure. Every method's barrier is along the path whose top is the lowest found by ωB97M-V, though it may start from a minimum beside that path, and every method's highest free energy is on that same path, which needn't be the lowest by the other methods. These calculations missed their check against measurements. ωB97M-V's barriers are 13 kJ/mol (17%) off on average for molecules in water, and order 49 of 53 clearly different pairs rightly, but its differences are about as far off as the measured ones are large. Against films' etch rates it's 27 kJ/mol (30%) off for Si, Ge and their compounds, and 44 (54%) too low for metals' oxides. It orders only 24 of 35 clear pairs of films rightly, and wrongly makes nitride faster than silica in dilute HF, and Ge slower than Si in H₂O₂.", "The products' complex is the lowest oxidised form that was found, which may lie further steps beyond the last saddle.", "The search sought only the transfer of the oxidant's O, and not of its Cl, which may be much faster."], "members": [{"member": "GeH₃–H", "note": "Oxidation in one step. Its record lists a doubt.", "ωB97M-V": 134.8, "PBE0-D3(BJ)": 107.4, "r²SCAN-D4": 80.7, "LC-ωPBE-D3(BJ)": 160.7, "CCSD(T)": 124.3, "ωB97M-V in C-PCM": 131.9}, {"member": "GeH₂(SiH₃)–H", "note": "Oxidation in one step. Its record lists a doubt.", "ωB97M-V": 133.1, "PBE0-D3(BJ)": 104.9, "r²SCAN-D4": 77.5, "LC-ωPBE-D3(BJ)": 158.3, "CCSD(T)": 120.5, "ωB97M-V in C-PCM": 134.1}, {"member": "GeH(SiH₃)₂–H", "note": "Oxidation in one step. Its record lists a doubt.", "ωB97M-V": 129.5, "PBE0-D3(BJ)": 102.0, "r²SCAN-D4": 75.2, "LC-ωPBE-D3(BJ)": 153.6, "ωB97M-V in C-PCM": 131.7}, {"member": "Ge(SiH₃)₃–H", "note": "Oxidation in one step. Its record lists a doubt.", "ωB97M-V": 113.1, "PBE0-D3(BJ)": 87.7, "r²SCAN-D4": 60.7, "LC-ωPBE-D3(BJ)": 135.6, "ωB97M-V in C-PCM": 118.8}], "agreement": {"margin": 4.0, "all methods": {"on_each_member's_sign": {"agree": 4, "disagree": 0}, "on_each_pair's_order": {"agree": 3, "disagree": 0, "too_close_to_tell": 3}}, "PBE0-D3(BJ) against ωB97M-V": {"on_each_member's_sign": {"agree": 4, "disagree": 0}, "on_each_pair's_order": {"agree": 4, "disagree": 0, "too_close_to_tell": 2}, "mean_difference": -27.1, "mean_absolute_difference_as_percent_of_the_mean_size": 21.3, "mean_absolute_difference_in_changes_between_members_as_percent_of_their_mean_size": 12.4}, "r²SCAN-D4 against ωB97M-V": {"on_each_member's_sign": {"agree": 4, "disagree": 0}, "on_each_pair's_order": {"agree": 4, "disagree": 0, "too_close_to_tell": 2}, "mean_difference": -54.1, "mean_absolute_difference_as_percent_of_the_mean_size": 42.4, "mean_absolute_difference_in_changes_between_members_as_percent_of_their_mean_size": 14.3}, "LC-ωPBE-D3(BJ) against ωB97M-V": {"on_each_member's_sign": {"agree": 4, "disagree": 0}, "on_each_pair's_order": {"agree": 4, "disagree": 0, "too_close_to_tell": 2}, "mean_difference": 24.4, "mean_absolute_difference_as_percent_of_the_mean_size": 19.1, "mean_absolute_difference_in_changes_between_members_as_percent_of_their_mean_size": 16.4}, "ωB97M-V in C-PCM against ωB97M-V": {"on_each_member's_sign": {"agree": 4, "disagree": 0}, "on_each_pair's_order": {"agree": 3, "disagree": 0, "too_close_to_tell": 3}, "mean_difference": 1.5, "mean_absolute_difference_as_percent_of_the_mean_size": 2.3, "mean_absolute_difference_in_changes_between_members_as_percent_of_their_mean_size": 39.3}, "CCSD(T) against ωB97M-V": {"on_each_member's_sign": {"agree": 2, "disagree": 0}, "on_each_pair's_order": {"agree": 0, "disagree": 0, "too_close_to_tell": 1}, "mean_difference": -11.6, "mean_absolute_difference_as_percent_of_the_mean_size": 8.6, "mean_absolute_difference_in_changes_between_members_as_percent_of_their_mean_size": null}}}, {"quantity": "the path's highest free energy above the separate reactants at 25 °C, in kJ/mol", "methods_and_checks": ["Each cluster is a free molecule, whose name gives the bond that breaks after a dash, or as atoms 1 and 2 of its SMILES, and one step's rate isn't a film's etch rate. The functionals' values are def2-TZVPD single points by PySCF 2.15.1, in SMD water unless another continuum is named, on B3LYP-D4's structures, which a learned potential proposed, and with B3LYP-D4's vibrations. Any CCSD(T) is Psi4 1.11's DLPNO, with MP2's correction to the basis limit and ωB97M-V's solvation. The separate reactants are the cluster alone, and the etchant with its waters, each at 1 mol/L but for water, which is pure. Every method's barrier is along the path whose top is the lowest found by ωB97M-V, though it may start from a minimum beside that path, and every method's highest free energy is on that same path, which needn't be the lowest by the other methods. These calculations missed their check against measurements. ωB97M-V's barriers are 13 kJ/mol (17%) off on average for molecules in water, and order 49 of 53 clearly different pairs rightly, but its differences are about as far off as the measured ones are large. Against films' etch rates it's 27 kJ/mol (30%) off for Si, Ge and their compounds, and 44 (54%) too low for metals' oxides. It orders only 24 of 35 clear pairs of films rightly, and wrongly makes nitride faster than silica in dilute HF, and Ge slower than Si in H₂O₂.", "The products' complex is the lowest oxidised form that was found, which may lie further steps beyond the last saddle.", "The search sought only the transfer of the oxidant's O, and not of its Cl, which may be much faster."], "members": [{"member": "GeH₃–H", "ωB97M-V": 134.8, "PBE0-D3(BJ)": 107.4, "r²SCAN-D4": 80.7, "LC-ωPBE-D3(BJ)": 160.7, "CCSD(T)": 124.3, "ωB97M-V in C-PCM": 131.9}, {"member": "GeH₂(SiH₃)–H", "ωB97M-V": 133.1, "PBE0-D3(BJ)": 104.9, "r²SCAN-D4": 77.5, "LC-ωPBE-D3(BJ)": 158.3, "CCSD(T)": 120.5, "ωB97M-V in C-PCM": 134.1}, {"member": "GeH(SiH₃)₂–H", "ωB97M-V": 129.5, "PBE0-D3(BJ)": 102.0, "r²SCAN-D4": 75.2, "LC-ωPBE-D3(BJ)": 153.6, "ωB97M-V in C-PCM": 131.7}, {"member": "Ge(SiH₃)₃–H", "ωB97M-V": 113.1, "PBE0-D3(BJ)": 87.7, "r²SCAN-D4": 60.7, "LC-ωPBE-D3(BJ)": 135.6, "ωB97M-V in C-PCM": 118.8}], "agreement": {"margin": 4.0, "all methods": {"on_each_member's_sign": {"agree": 4, "disagree": 0}, "on_each_pair's_order": {"agree": 3, "disagree": 0, "too_close_to_tell": 3}}, "PBE0-D3(BJ) against ωB97M-V": {"on_each_member's_sign": {"agree": 4, "disagree": 0}, "on_each_pair's_order": {"agree": 4, "disagree": 0, "too_close_to_tell": 2}, "mean_difference": -27.1, "mean_absolute_difference_as_percent_of_the_mean_size": 21.3, "mean_absolute_difference_in_changes_between_members_as_percent_of_their_mean_size": 12.4}, "r²SCAN-D4 against ωB97M-V": {"on_each_member's_sign": {"agree": 4, "disagree": 0}, "on_each_pair's_order": {"agree": 4, "disagree": 0, "too_close_to_tell": 2}, "mean_difference": -54.1, "mean_absolute_difference_as_percent_of_the_mean_size": 42.4, "mean_absolute_difference_in_changes_between_members_as_percent_of_their_mean_size": 14.3}, "LC-ωPBE-D3(BJ) against ωB97M-V": {"on_each_member's_sign": {"agree": 4, "disagree": 0}, "on_each_pair's_order": {"agree": 4, "disagree": 0, "too_close_to_tell": 2}, "mean_difference": 24.4, "mean_absolute_difference_as_percent_of_the_mean_size": 19.1, "mean_absolute_difference_in_changes_between_members_as_percent_of_their_mean_size": 16.4}, "ωB97M-V in C-PCM against ωB97M-V": {"on_each_member's_sign": {"agree": 4, "disagree": 0}, "on_each_pair's_order": {"agree": 3, "disagree": 0, "too_close_to_tell": 3}, "mean_difference": 1.5, "mean_absolute_difference_as_percent_of_the_mean_size": 2.3, "mean_absolute_difference_in_changes_between_members_as_percent_of_their_mean_size": 39.3}, "CCSD(T) against ωB97M-V": {"on_each_member's_sign": {"agree": 2, "disagree": 0}, "on_each_pair's_order": {"agree": 0, "disagree": 0, "too_close_to_tell": 1}, "mean_difference": -11.6, "mean_absolute_difference_as_percent_of_the_mean_size": 8.6, "mean_absolute_difference_in_changes_between_members_as_percent_of_their_mean_size": null}}}]}